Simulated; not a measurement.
{"formula": "Cm2AuP2O", "space_group": "C2/m", "property": "magnetic ground state among collinear orders", "method": {"name": "r²SCAN", "program": "dft", "known_error": "On compounds of Ce, Yb and the actinides in our tests, it told rightly whether a magnet has a net moment or is an antiferromagnet in 29 of 41, and gave moments to 30 of 43 that have no magnetic order."}, "notes": ["The moments are spins alone, and a site's is that within a sphere whose radius is about 0.4 of its atom's shortest bond.", "A label such as Cm1 counts that element's sites, in the structure's order.", "The values with spin–orbit coupling rest on a further run, with no atom moved and the spins started along c. All the others leave it out.", "Nearly all the compounds of Cm from which the hull is built are copies of like elements' compounds, so a missing competing phase is likelier than usual.", "r²SCAN can choose the wrong magnetic order in a metal."], "caution": "Some of these results are doubtful; see the notes after them.", "structure": {"cell": {"a": 15.045, "b": 4.185, "c": 9.783, "beta": 130.38}, "sites": [["Cm", "4i", 0.1312, 0, 0.4501], ["Cm", "4i", 0.1763, 0, 0.12], ["Au", "4i", 0.4152, 0, 0.2028], ["P", "4i", 0.1486, 0, 0.7648], ["P", "4i", 0.4478, 0, 0.853], ["O", "4i", 0.2788, 0, 0.4277]], "relaxed_in": "r²SCAN", "starting_structure": "a guess, made by putting other elements into another crystal's structure, with its cell estimated from like compounds, by learned potentials and a fit to DFT's volumes"}, "values": {"magnetic_order": "antiferromagnetic", "kind_of_order_is_decided_in_this_method": false, "net_moment_μB_per_formula_unit": 0.0, "site_moments_μB": {"Cm1": [6.38, -6.38], "Cm2": [6.33, -6.33]}, "with_spin_orbit": {"sizes_of_spin_moments_μB": {"Cm": 6.18}}, "without_it_on_the_same_k_points": {"sizes_of_spin_moments_μB": {"Cm": 6.36}}, "list_of_orders": [{"order": "the ground state's order (spins opposed in none of the Cm1–Cm1 pairs at 3.69 Å, all of the Cm1–Cm2 pairs at 3.70 Å, 1/3 of the Cm2–Cm2 pairs at 4.19 Å and none of the Cm1–Cm1 pairs at 4.64 Å)", "energy_meV_per_magnetic_atom": -18.8}, {"order": "spins opposed in all of the Cm1–Cm1 pairs at 3.69 Å, none of the Cm1–Cm2 pairs at 3.70 Å, 1/3 of the Cm2–Cm2 pairs at 4.19 Å and all of the Cm1–Cm1 pairs at 4.64 Å", "energy_meV_per_magnetic_atom": -18.2}, {"order": "spins opposed in all of the Cm1–Cm1 pairs at 3.69 Å, all of the Cm1–Cm2 pairs at 3.70 Å, 1/3 of the Cm2–Cm2 pairs at 4.19 Å and all of the Cm1–Cm1 pairs at 4.64 Å", "energy_meV_per_magnetic_atom": -18.2}, {"order": "parallel spins", "energy_meV_per_magnetic_atom": 0}]}, "ground_state": {"method": "r²SCAN", "program": "dft", "energy_above_hull_meV_per_atom": 6}, "notes_on_the_results": {"notes": ["By their coarse meshes of k-points, the list's energies can be several meV off.", "The magnetic order is undecided, since the lowest states are too close to rank with confidence. One of them has a net moment of 7.0 μB per formula unit, and the values are for another. Spins are parallel out to 3.69 Å, and opposed in all of the Cm1–Cm2 pairs at 3.70 Å and in all at 3.83 Å.", "This is the lowest state found from 26 collinear starts. The list's distances and energies, per Cm, are from rougher runs with fewer k-points, on the structure relaxed from parallel spins. With the full k-points, and relaxed only where that promised a gain, this state lies 19.0 meV per Cm below parallel spins. Relaxing this order promised next to no gain, so its structure is the one to which the parallel start relaxed. The list leaves out further states, from −17.5 up.", "The ground state's bands, in r²SCAN, touch or overlap only slightly, and that functional can close a real gap."]}}